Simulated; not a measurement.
{"series": "Diffusion of Be along interfaces of Ru (hcp)", "what_changes": "the liner or cap", "about": "These values are gathered from the members' own records, and the series may have further members that aren't given here. A pair of members is compared in the methods that have both. The methods disagree on it if two put it in opposite orders, each by more than any stated margin, and it's otherwise too close to tell if one is within that margin. Signs are counted likewise. A percentage is null where the mean size is within the margin. Agreement between methods doesn't show that they're right.", "quantities": [{"quantity": "activation energy in the easiest direction, in eV", "methods_and_checks": ["r²SCAN forms and saddles in the DFT code, from a learned potential's search, with the other methods as single points on those structures, scaled to their own lattices. They're at 0 K, with one defect in a small periodic cell. Each activation energy counts from the lowest state in its own cell, so an interface that binds the mover can have a higher one than the crystal and still carry more. H, B, C, N and O were made to travel only as interstitials. Guests weren't tried inside the liner or cap. This sort missed its lab check, of activation energies along wires' interfaces. Differences between liners or caps were off by 0.39 eV, or 128% of their measured size. Real liners and caps are often amorphous, and ours are crystals."], "members": [{"member": "coincidence interface of Ru(0001) with Ti-terminated TiN(111)", "r²SCAN": 3.26, "PBEsol": 3.2, "RPBE": 2.99}, {"member": "coincidence interface of Ru(0001) with β-Si3N4(0001)", "r²SCAN": 1.31, "PBEsol": 1.31, "RPBE": 1.27}], "agreement": {"margin": 0.05, "all methods": {"on_each_member's_sign": {"agree": 2, "disagree": 0}, "on_each_pair's_order": {"agree": 1, "disagree": 0}}, "PBEsol against r²SCAN": {"on_each_member's_sign": {"agree": 2, "disagree": 0}, "on_each_pair's_order": {"agree": 1, "disagree": 0}, "mean_difference": -0.03, "mean_absolute_difference_as_percent_of_the_mean_size": 1.3, "mean_absolute_difference_in_changes_between_members_as_percent_of_their_mean_size": 3.1}, "RPBE against r²SCAN": {"on_each_member's_sign": {"agree": 2, "disagree": 0}, "on_each_pair's_order": {"agree": 1, "disagree": 0}, "mean_difference": -0.155, "mean_absolute_difference_as_percent_of_the_mean_size": 6.8, "mean_absolute_difference_in_changes_between_members_as_percent_of_their_mean_size": 11.8}}}, {"quantity": "segregation energy of the lowest state, in eV (negative where it's bound)", "methods_and_checks": ["r²SCAN forms and saddles in the DFT code, from a learned potential's search, with the other methods as single points on those structures, scaled to their own lattices. They're at 0 K, with one defect in a small periodic cell. Each activation energy counts from the lowest state in its own cell, so an interface that binds the mover can have a higher one than the crystal and still carry more. H, B, C, N and O were made to travel only as interstitials. Guests weren't tried inside the liner or cap. This sort missed its lab check, of activation energies along wires' interfaces. Differences between liners or caps were off by 0.39 eV, or 128% of their measured size. Real liners and caps are often amorphous, and ours are crystals."], "members": [{"member": "coincidence interface of Ru(0001) with Ti-terminated TiN(111)"}, {"member": "coincidence interface of Ru(0001) with β-Si3N4(0001)", "r²SCAN": -1.5, "PBEsol": -1.45, "RPBE": -1.37}]}, {"quantity": "activation energy in the easiest direction less the perfect crystal's, in eV", "methods_and_checks": ["r²SCAN forms and saddles in the DFT code, from a learned potential's search, with the other methods as single points on those structures, scaled to their own lattices. They're at 0 K, with one defect in a small periodic cell. Each activation energy counts from the lowest state in its own cell, so an interface that binds the mover can have a higher one than the crystal and still carry more. H, B, C, N and O were made to travel only as interstitials. Guests weren't tried inside the liner or cap. This sort missed its lab check, of activation energies along wires' interfaces. Differences between liners or caps were off by 0.39 eV, or 128% of their measured size. Real liners and caps are often amorphous, and ours are crystals."], "members": [{"member": "coincidence interface of Ru(0001) with Ti-terminated TiN(111)", "r²SCAN": -0.24, "PBEsol": -0.42, "RPBE": -0.31}, {"member": "coincidence interface of Ru(0001) with β-Si3N4(0001)", "r²SCAN": -2.19, "PBEsol": -2.31, "RPBE": -2.04}], "agreement": {"margin": 0.05, "all methods": {"on_each_member's_sign": {"agree": 2, "disagree": 0}, "on_each_pair's_order": {"agree": 1, "disagree": 0}}, "PBEsol against r²SCAN": {"on_each_member's_sign": {"agree": 2, "disagree": 0}, "on_each_pair's_order": {"agree": 1, "disagree": 0}, "mean_difference": -0.15, "mean_absolute_difference_as_percent_of_the_mean_size": 12.3, "mean_absolute_difference_in_changes_between_members_as_percent_of_their_mean_size": 3.1}, "RPBE against r²SCAN": {"on_each_member's_sign": {"agree": 2, "disagree": 0}, "on_each_pair's_order": {"agree": 1, "disagree": 0}, "mean_difference": 0.04, "mean_absolute_difference_as_percent_of_the_mean_size": 9.1, "mean_absolute_difference_in_changes_between_members_as_percent_of_their_mean_size": 11.3}}}, {"quantity": "activation energy of that mover's dilute flux in the easiest direction less the perfect crystal's, in eV (with the segregation energy counted)", "methods_and_checks": ["r²SCAN forms and saddles in the DFT code, from a learned potential's search, with the other methods as single points on those structures, scaled to their own lattices. They're at 0 K, with one defect in a small periodic cell. Each activation energy counts from the lowest state in its own cell, so an interface that binds the mover can have a higher one than the crystal and still carry more. H, B, C, N and O were made to travel only as interstitials. Guests weren't tried inside the liner or cap. This sort missed its lab check, of activation energies along wires' interfaces. Differences between liners or caps were off by 0.39 eV, or 128% of their measured size. Real liners and caps are often amorphous, and ours are crystals."], "members": [{"member": "coincidence interface of Ru(0001) with Ti-terminated TiN(111)"}, {"member": "coincidence interface of Ru(0001) with β-Si3N4(0001)", "r²SCAN": -3.69, "PBEsol": -3.77, "RPBE": -3.4}]}]}